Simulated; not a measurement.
{"material": "Fd-3m ZrW₂(100) on Pnma PrScO₃(100)", "family": "metals on semiconductors and insulators", "design": {"substrate": "PrScO3", "film": "ZrW2", "fit": 1}, "method": "One abrupt interface between two stoichiometric slabs in vacuum, at 0 K, with the film strained to the substrate. Indices are on the axes of each space group's standard setting. Each crystal was relaxed beforehand in r²SCAN+rVV10 in VASP. The learned potential PET-MAD ranked its faces and endings, and with D3 chose the arrangement, and but for magnetic metals and some other magnets set the film's thinning and inner displacements and each slab's far face, which DFT holds as they are. r²SCAN+rVV10 in our DFT code (PAW, 480 eV, dipole correction) relaxed up to 6 Å on each side of the interface, and the same atoms of each slab alone, for up to three pairs of endings. The values are those of the pair with the highest work of separation less the cost of its two cuts, which is the potential's less what the bare slabs gain in DFT. Band edges are those of the unstrained bulk crystals in HSE06, plus any spin–orbit shift from r²SCAN in VASP, lined up by the atoms' potentials in each slab's middle, and followed to the interface along any field there.", "check_against_measurements": {"summary": "The barriers were compared with published measurements on 249 pairs, whatever face was measured and with a pair's two barriers related by its measured gap, and were 0.45 eV off for electrons and 0.53 for holes (root mean square), with the largest misses on wide gaps. Their differences between two substrates under one metal beat predicting none, though for electrons only narrowly without the gaps of over 5 eV, but those between two metals on one substrate didn't: they were 0.44 eV off against 0.38, though 70% of those measured at 0.2 eV or more had the right sign. The works were compared with those of 62 pairs, mostly from liquid drops on ceramics or glass and then raised by 28% (the median by which the solid metals' calculated surface energies exceed their liquids' measured surface tensions), and were 0.76 J/m² too high on average, most of all on nitrides, SiC and diamond, and their differences were worse than predicting none (1.04 against 0.54 J/m²). The dipole is unchecked. Where two metals' barriers were calculated to differ by 0.65 eV or more, the measured difference was typically a third of that, so a ranking of metals is the calculation's, and may not hold in real contacts. The 25 electron barriers that were calculated at 0.6 eV or less, with 1.5 eV or more for holes, were 0.5 eV too low on average. About a fifth of the library was added after this comparison: most of its magnets, ordered alloys and semimetals, every crystal of over 24 atoms, and those with Pr, Nd or a noble gas. Eleven electron barriers with those metals, seven of them Cr's, were then 0.77 eV off, or 0.43 without Cr on BN, which was 2.2 eV too low. Three more were stopped unfinished.", "properties": {"electron barrier": {"bar": "missed, with an error in a change of substrate of 0.63 eV, against a bar of 0.40 and 1.31 for predicting no change", "least_change_taken_as_resolved": "0.65 eV"}, "hole barrier": {"bar": "missed, with an error in a change of substrate of 0.80 eV, against a bar of 0.40 and 1.71 for predicting no change", "least_change_taken_as_resolved": "0.8 eV"}}, "failed": {"a barrier's change between two metals on one substrate": "an error of 0.44 eV, against a bar of 0.40 and 0.38 for predicting no change", "work of separation": "an error in a change of 1.04 J/m², against a bar of 0.45 and 0.54 for predicting no change"}}, "known_limit": "Against measurements of liquid metals on crystals with a gap, this method's works of separation did worse than predicting no change. They are those of ideal, clean faces, and can be many times the measured ones, above all on diamond, SiC and nitrides.", "warnings": ["The 4f electrons of Pr are held in the core, as for a trivalent atom, by pslibrary's PAW files with an added f projector that was set by agreement with VASP.", "In real PrScO₃, 4f levels can lie inside this gap, which may then be narrower by over 1 eV, with a higher valence edge, and neither code has them.", "Nothing tests how far the two crystals would react in time, or whether this interface could be grown. Other faces, endings or oxygen contents can give very different values."], "substrate": {"formula": "PrScO3", "space_group": "Pnma", "lattice_lengths_A": [5.805, 8.038, 5.608], "face": "(100)", "cells_in_the_ending": 1, "outer_planes_before_relaxing": "O₂, PrO at 0.9 Å, Sc₂O at 1.2 Å, Pr at 1.5 Å", "on_the_relaxed_bare_face": "each element's outermost atom lies at a depth of 0.0 Å for O, 0.7 Å for Pr and 0.9 Å for Sc", "hse06_gap_eV": 6.07, "r2scan_rvv10_gap_without_spin_orbit_coupling_eV": 4.87, "spin_orbit_coupling_included": true, "bare_ionisation_energy_eV": 7.08, "bare_electron_affinity_eV": 1.01}, "film": {"formula": "ZrW2", "space_group": "Fd-3m", "lattice_lengths_A": [7.607, 7.607, 7.607], "face": "(100)", "cells_in_the_ending": 1, "outer_planes_before_relaxing": "Zr, W₂ at 1.0 Å, Zr at 1.9 Å, W₂ at 2.9 Å", "on_the_relaxed_bare_face": "each element's outermost atom lies at a depth of 0.0 Å for Zr and 0.8 Å for W", "note": "The lattice lengths are the unstrained crystal's, and the bare levels the strained film's.", "bare_work_function_eV": 3.61}, "fit": "3 cells of ZrW₂(100) on 2 of PrScO₃(100), with [011] along [001], in 90.2 Å² and 203 atoms; the film is strained by +4.3% and −0.4% in the plane and −1.7% along its normal", "values": {"electron_barrier_eV": 1.83, "hole_barrier_eV": 4.24, "work_of_separation_J_per_m2": 2.03, "shortest_distance_across_A": 2.11, "interface_dipole_eV": 0.78}, "standard_errors": {}, "definitions": {"electron_barrier_eV": "The substrate's conduction edge less the Fermi level.", "hole_barrier_eV": "The Fermi level less the substrate's valence edge.", "work_of_separation_J_per_m2": "The energy to part the interface into two relaxed slabs, with the film still strained.", "shortest_distance_across_A": "The shortest distance between an atom of the substrate and one of the film.", "interface_dipole_eV": "How far joining raises the film's levels against the substrate's, from where a common vacuum level puts them."}, "search": ["the learned potential PET-MAD, with D3's dispersion, relaxed 32 placings of 2 pairs of endings, and has a work of separation of 2.03 J/m² for this one", "PrScO₃ ends, before relaxing and in one cell of its face, in O₂, PrO at 0.9 Å, Sc₂O at 1.2 Å, Pr at 1.5 Å", "ZrW₂ ends, before relaxing and in one cell of its face, in Zr, W₂ at 1.0 Å, Zr at 1.9 Å, W₂ at 2.9 Å", "the potential has no spin, and was given La in place of Pr"], "other_endings": ["in the same DFT with ZrW₂ ending in W₂, Zr at 1.0 Å, W₂ at 1.9 Å, Zr at 2.9 Å, which ranks 0.16 J/m² behind: electron barrier 2.28 eV, hole barrier 3.78 eV, dipole +0.91 eV and work of separation 1.86 J/m², with a bare work function of 4.20 eV for ZrW₂ and W–O nearest across (its joined cell's furthest atom, of O, moved 0.55 Å)"], "bonding": "shortest distance across 2.11 Å (W–O, the film's atom first); contacts within 1.17 times their covalent radii and 0.7 Å of both atoms' shortest: W–O 4.4 per nm² at 2.11–2.23 Å, Zr–O 7.8 per nm² at 2.23–2.53 Å, Zr–Sc 2.2 per nm² at 2.83 Å, W–Pr 2.2 per nm² at 3.06 Å", "structure": {"cell_A": [[5.608, 0.0, 0.0], [0.0, 16.076, 0.0], [0.0, 0.0, 46.08]], "symbols": "O O Pr O Sc Sc O Pr O O O O Pr O Sc Sc O Pr O O O O Pr O Sc Sc O Pr O O O O Pr O Sc Sc O Pr O O O O Pr O Sc Sc O Pr O O O O Pr O Sc Sc O Pr O O O O Pr O Sc Sc O Pr O O O O Pr O Sc Sc O Pr O O O O Pr O Sc Sc O Pr O O O O Pr O Sc Sc O Pr O O O O Pr O Sc Sc O Pr O O O O Pr O Sc Sc O Pr O O O O Pr O Sc Sc O Pr O O O O Pr O Sc Sc O Pr O O W W Zr W W Zr W W Zr W W Zr W W Zr W W Zr W W Zr W W Zr W W Zr W W Zr W W Zr W W Zr W W Zr W W Zr W W Zr W W Zr W W Zr W W Zr W W Zr W W Zr W W Zr", "substrate_atoms": 140, "positions_from_the_learned_potential_A": [[3.66, 3.91, 6.88], [3.66, 0.11, 6.88], [2.9, 6.03, 7.57], [0.49, 2.01, 7.5], [5.44, 0.1, 7.82], [5.44, 3.92, 7.82], [5.23, 6.03, 7.87], [2.77, 2.01, 7.93], [1.62, 4.41, 8.94], [1.62, 7.64, 8.94], [4.5, 3.62, 9.55], [4.5, 0.39, 9.55], [0.1, 6.03, 10.35], [2.24, 2.01, 10.45], [2.77, 0.02, 10.65], [2.77, 4.01, 10.65], [3.34, 6.03, 10.79], [5.54, 2.01, 10.99], [1.12, 4.46, 11.85], [1.12, 7.6, 11.85], [3.93, 3.58, 12.42], [3.93, 0.44, 12.42], [2.73, 6.03, 13.27], [0.58, 2.01, 13.37], [0.0, 0.0, 13.58], [0.0, 4.02, 13.58], [5.02, 6.03, 13.8], [2.88, 2.01, 13.89], [1.68, 4.46, 14.75], [1.68, 7.6, 14.75], [4.49, 3.58, 15.32], [4.49, 0.44, 15.32], [0.08, 6.03, 16.17], [2.22, 2.01, 16.27], [2.8, 0.0, 16.48], [2.8, 4.02, 16.48], [3.39, 6.03, 16.7], [5.53, 2.01, 16.8], [1.12, 4.46, 17.65], [1.12, 7.6, 17.65], [3.93, 3.58, 18.22], [3.93, 0.44, 18.22], [2.73, 6.03, 19.07], [0.58, 2.01, 19.17], [0.0, 0.0, 19.39], [0.0, 4.02, 19.39], [5.02, 6.03, 19.6], [2.88, 2.01, 19.7], [1.68, 4.46, 20.55], [1.68, 7.6, 20.55], [4.51, 3.62, 21.17], [4.51, 0.45, 21.13], [0.05, 6.03, 22.03], [2.27, 2.03, 22.1], [2.81, 16.07, 22.23], [2.79, 4.02, 22.29], [3.33, 6.03, 22.51], [5.55, 2.03, 22.57], [1.11, 4.29, 23.53], [1.12, 7.76, 23.53], [3.93, 3.63, 24.1], [3.91, 0.44, 23.99], [2.8, 6.03, 24.92], [0.34, 1.92, 25.38], [5.57, 15.91, 25.01], [5.59, 3.98, 25.26], [5.19, 6.03, 25.25], [2.79, 1.97, 25.42], [1.65, 4.56, 26.46], [1.64, 7.49, 26.47], [3.66, 11.94, 6.88], [3.66, 8.15, 6.88], [2.9, 14.07, 7.57], [0.49, 10.05, 7.5], [5.44, 8.14, 7.82], [5.44, 11.96, 7.82], [5.23, 14.07, 7.87], [2.77, 10.05, 7.93], [1.62, 12.45, 8.94], [1.62, 15.68, 8.94], [4.5, 11.66, 9.55], [4.5, 8.43, 9.55], [0.1, 14.07, 10.35], [2.24, 10.05, 10.45], [2.77, 8.05, 10.65], [2.77, 12.04, 10.65], [3.34, 14.07, 10.79], [5.54, 10.05, 10.99], [1.12, 12.5, 11.85], [1.12, 15.63, 11.85], [3.93, 11.61, 12.42], [3.93, 8.48, 12.42], [2.73, 14.07, 13.27], [0.58, 10.05, 13.37], [0.0, 8.04, 13.58], [0.0, 12.06, 13.58], [5.02, 14.07, 13.8], [2.88, 10.05, 13.89], [1.68, 12.5, 14.75], [1.68, 15.63, 14.75], [4.49, 11.61, 15.32], [4.49, 8.48, 15.32], [0.08, 14.07, 16.17], [2.22, 10.05, 16.27], [2.8, 8.04, 16.48], [2.8, 12.06, 16.48], [3.39, 14.07, 16.7], [5.53, 10.05, 16.8], [1.12, 12.5, 17.65], [1.12, 15.63, 17.65], [3.93, 11.61, 18.22], [3.93, 8.48, 18.22], [2.73, 14.07, 19.07], [0.58, 10.05, 19.17], [0.0, 8.04, 19.39], [0.0, 12.06, 19.39], [5.02, 14.07, 19.6], [2.88, 10.05, 19.7], [1.68, 12.5, 20.55], [1.68, 15.63, 20.55], [4.51, 11.61, 21.13], [4.51, 8.43, 21.17], [0.05, 14.06, 22.01], [2.27, 10.03, 22.1], [2.79, 8.03, 22.29], [2.81, 12.06, 22.23], [3.29, 14.07, 22.44], [5.55, 10.03, 22.57], [1.14, 12.32, 23.4], [1.14, 15.81, 23.4], [3.91, 11.62, 23.99], [3.93, 8.42, 24.1], [2.73, 14.07, 24.88], [0.34, 10.14, 25.38], [5.59, 8.07, 25.26], [5.57, 12.23, 25.02], [5.06, 14.07, 24.64], [2.79, 10.09, 25.41], [1.67, 12.41, 26.34], [1.66, 15.72, 26.34], [0.22, 7.43, 39.2], [0.22, 4.62, 39.2], [3.02, 8.71, 38.41], [4.42, 6.03, 37.54], [1.63, 6.03, 37.54], [0.22, 8.7, 36.61], [3.02, 4.68, 35.68], [3.02, 7.37, 35.68], [0.22, 6.02, 34.74], [1.62, 8.71, 33.79], [4.42, 8.71, 33.79], [3.02, 6.03, 32.86], [0.23, 7.36, 31.92], [0.23, 4.69, 31.92], [3.03, 8.68, 31.01], [4.42, 6.03, 30.07], [1.65, 6.03, 30.01], [0.22, 8.65, 29.24], [2.98, 4.64, 28.07], [2.98, 7.42, 28.07], [0.13, 6.02, 27.45], [0.22, 2.08, 39.2], [0.22, 15.33, 39.2], [3.02, 3.35, 38.41], [4.42, 0.67, 37.54], [1.63, 0.67, 37.54], [0.22, 3.34, 36.61], [3.02, 15.4, 35.68], [3.02, 2.01, 35.68], [0.22, 0.67, 34.74], [1.62, 3.35, 33.79], [4.42, 3.35, 33.79], [3.02, 0.67, 32.86], [0.23, 2.0, 31.95], [0.22, 15.39, 31.9], [3.03, 3.37, 31.01], [4.42, 0.65, 30.09], [1.63, 0.62, 30.05], [0.22, 3.4, 29.25], [2.95, 15.4, 27.99], [3.14, 2.11, 28.47], [0.22, 0.94, 27.58], [0.22, 12.79, 39.2], [0.22, 9.98, 39.2], [3.02, 14.07, 38.41], [4.42, 11.39, 37.54], [1.63, 11.38, 37.54], [0.22, 14.06, 36.61], [3.02, 10.04, 35.68], [3.02, 12.72, 35.68], [0.22, 11.38, 34.74], [1.62, 14.06, 33.79], [4.42, 14.06, 33.79], [3.02, 11.39, 32.86], [0.21, 12.73, 31.89], [0.23, 10.05, 31.95], [3.0, 14.06, 30.91], [4.42, 11.4, 30.09], [1.63, 11.43, 30.05], [0.12, 14.06, 29.1], [3.15, 9.95, 28.46], [2.95, 12.73, 28.0], [0.22, 11.11, 27.58]], "relaxed_positions_A": [[3.66, 3.91, 6.88], [3.66, 0.11, 6.88], [2.9, 6.03, 7.57], [0.49, 2.01, 7.5], [5.44, 0.1, 7.82], [5.44, 3.92, 7.82], [5.23, 6.03, 7.87], [2.77, 2.01, 7.93], [1.62, 4.41, 8.94], [1.62, 7.64, 8.94], [4.5, 3.62, 9.55], [4.5, 0.39, 9.55], [0.1, 6.03, 10.35], [2.24, 2.01, 10.45], [2.77, 0.02, 10.65], [2.77, 4.01, 10.65], [3.34, 6.03, 10.79], [5.54, 2.01, 10.99], [1.12, 4.46, 11.85], [1.12, 7.6, 11.85], [3.93, 3.58, 12.42], [3.93, 0.44, 12.42], [2.73, 6.03, 13.27], [0.58, 2.01, 13.37], [0.0, 0.0, 13.58], [0.0, 4.02, 13.58], [5.02, 6.03, 13.8], [2.88, 2.01, 13.89], [1.68, 4.46, 14.75], [1.68, 7.6, 14.75], [4.49, 3.58, 15.32], [4.49, 0.44, 15.32], [0.08, 6.03, 16.17], [2.22, 2.01, 16.27], [2.8, 0.0, 16.48], [2.8, 4.02, 16.48], [3.39, 6.03, 16.7], [5.53, 2.01, 16.8], [1.12, 4.46, 17.65], [1.12, 7.6, 17.65], [3.93, 3.58, 18.22], [3.93, 0.44, 18.22], [2.73, 6.03, 19.07], [0.58, 2.01, 19.17], [0.0, 0.0, 19.39], [0.0, 4.02, 19.39], [5.02, 6.03, 19.6], [2.88, 2.01, 19.7], [1.68, 4.46, 20.55], [1.68, 7.6, 20.55], [4.5, 3.59, 21.14], [4.5, 0.48, 21.1], [0.07, 6.03, 22.01], [2.23, 2.02, 22.06], [2.83, 16.07, 22.24], [2.8, 4.01, 22.29], [3.35, 6.03, 22.48], [5.54, 2.03, 22.61], [1.09, 4.32, 23.46], [1.09, 7.74, 23.46], [3.91, 3.63, 24.08], [3.93, 0.47, 23.96], [2.83, 6.03, 24.9], [0.37, 1.94, 25.28], [5.58, 15.92, 24.97], [5.61, 4.0, 25.2], [5.19, 6.03, 25.2], [2.79, 1.95, 25.45], [1.61, 4.58, 26.42], [1.61, 7.48, 26.42], [3.66, 11.94, 6.88], [3.66, 8.15, 6.88], [2.9, 14.07, 7.57], [0.49, 10.05, 7.5], [5.44, 8.14, 7.82], [5.44, 11.96, 7.82], [5.23, 14.07, 7.87], [2.77, 10.05, 7.93], [1.62, 12.45, 8.94], [1.62, 15.68, 8.94], [4.5, 11.66, 9.55], [4.5, 8.43, 9.55], [0.1, 14.07, 10.35], [2.24, 10.05, 10.45], [2.77, 8.05, 10.65], [2.77, 12.04, 10.65], [3.34, 14.07, 10.79], [5.54, 10.05, 10.99], [1.12, 12.5, 11.85], [1.12, 15.63, 11.85], [3.93, 11.61, 12.42], [3.93, 8.48, 12.42], [2.73, 14.07, 13.27], [0.58, 10.05, 13.37], [0.0, 8.04, 13.58], [0.0, 12.06, 13.58], [5.02, 14.07, 13.8], [2.88, 10.05, 13.89], [1.68, 12.5, 14.75], [1.68, 15.63, 14.75], [4.49, 11.61, 15.32], [4.49, 8.48, 15.32], [0.08, 14.07, 16.17], [2.22, 10.05, 16.27], [2.8, 8.04, 16.48], [2.8, 12.06, 16.48], [3.39, 14.07, 16.7], [5.53, 10.05, 16.8], [1.12, 12.5, 17.65], [1.12, 15.63, 17.65], [3.93, 11.61, 18.22], [3.93, 8.48, 18.22], [2.73, 14.07, 19.07], [0.58, 10.05, 19.17], [0.0, 8.04, 19.39], [0.0, 12.06, 19.39], [5.02, 14.07, 19.6], [2.88, 10.05, 19.7], [1.68, 12.5, 20.55], [1.68, 15.63, 20.55], [4.5, 11.58, 21.1], [4.5, 8.46, 21.14], [0.08, 14.07, 22.01], [2.23, 10.03, 22.06], [2.8, 8.05, 22.29], [2.83, 12.06, 22.24], [3.32, 14.07, 22.42], [5.54, 10.03, 22.61], [1.13, 12.34, 23.36], [1.13, 15.79, 23.36], [3.93, 11.59, 23.96], [3.91, 8.43, 24.08], [2.75, 14.07, 24.93], [0.37, 10.12, 25.28], [5.61, 8.06, 25.2], [5.59, 12.22, 24.97], [5.07, 14.07, 24.63], [2.79, 10.11, 25.45], [1.65, 12.38, 26.31], [1.65, 15.75, 26.31], [0.21, 7.43, 39.21], [0.21, 4.62, 39.21], [3.02, 8.71, 38.42], [4.42, 6.03, 37.55], [1.63, 6.03, 37.55], [0.22, 8.7, 36.61], [3.02, 4.68, 35.69], [3.02, 7.37, 35.69], [0.21, 6.02, 34.75], [1.62, 8.71, 33.8], [4.42, 8.71, 33.8], [3.02, 6.03, 32.87], [0.21, 7.36, 31.93], [0.21, 4.69, 31.93], [3.04, 8.69, 31.04], [4.4, 6.03, 30.03], [1.64, 6.03, 30.03], [0.25, 8.64, 29.28], [2.95, 4.62, 28.06], [2.95, 7.44, 28.06], [0.15, 6.03, 27.42], [0.21, 2.08, 39.21], [0.21, 15.33, 39.21], [3.02, 3.35, 38.42], [4.42, 0.67, 37.55], [1.63, 0.67, 37.55], [0.22, 3.35, 36.61], [3.02, 15.4, 35.69], [3.02, 2.01, 35.69], [0.21, 0.67, 34.75], [1.62, 3.35, 33.8], [4.42, 3.35, 33.8], [3.02, 0.67, 32.87], [0.22, 2.0, 31.96], [0.21, 15.4, 31.93], [3.03, 3.37, 31.04], [4.42, 0.64, 30.07], [1.62, 0.64, 30.08], [0.25, 3.41, 29.28], [2.98, 15.36, 28.06], [3.14, 2.15, 28.48], [0.28, 0.89, 27.58], [0.21, 12.79, 39.21], [0.21, 9.98, 39.21], [3.02, 14.07, 38.42], [4.42, 11.39, 37.55], [1.63, 11.38, 37.55], [0.22, 14.06, 36.61], [3.02, 10.04, 35.69], [3.02, 12.73, 35.69], [0.21, 11.38, 34.75], [1.62, 14.06, 33.8], [4.42, 14.06, 33.8], [3.02, 11.39, 32.87], [0.21, 12.73, 31.93], [0.22, 10.05, 31.96], [3.0, 14.07, 30.94], [4.42, 11.41, 30.07], [1.62, 11.41, 30.08], [0.15, 14.07, 29.17], [3.14, 9.9, 28.48], [2.98, 12.77, 28.06], [0.28, 11.17, 27.58]], "largest_force_eV_per_A": 0.03}, "run_times": ["structure search with the learned potential PET-MAD and D3 (203 atoms): 260 s on 16 vCPUs (Intel Xeon).", "r²SCAN+rVV10 potentials and edges of a bulk crystal in our DFT code (20 atoms): 6 s on 16 vCPUs (AMD EPYC).", "HSE06 band edges of a bulk crystal in our DFT code (20 atoms): 122 s on 60 vCPUs (AMD EPYC).", "r²SCAN+rVV10 relaxation of a slab in our DFT code, 5 runs (63 to 203 atoms): 210 to 1,940 s each on 16 vCPUs (AMD EPYC, Intel Xeon).", "r²SCAN+rVV10 single point of a slab in our DFT code, 2 runs (203 atoms): 333 to 438 s each on 60 vCPUs (Intel Xeon).", "r²SCAN+rVV10 single point of a slab in our DFT code, 3 runs (63 to 140 atoms): 53 to 159 s each on 16 vCPUs (Intel Xeon)."]}